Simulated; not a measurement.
{"material": "P-3m1 Ge₂As₂Te₅(0001) on Fm-3m HfO₂(111)", "family": "junctions of semiconductors and insulators", "design": {"substrate": "HfO2 Fm-3m", "film": "Ge2As2Te5", "fit": 1}, "method": "One abrupt interface between two stoichiometric slabs in vacuum, at 0 K, with the film strained to the substrate. Indices are on the axes of each space group's standard setting. Each crystal was relaxed beforehand in r²SCAN+rVV10 in VASP. The learned potential PET-MAD ranked its faces and endings, and with D3 chose the arrangement, and but for magnetic metals and some other magnets set the film's thinning and inner displacements and each slab's far face, which DFT holds as they are. r²SCAN+rVV10 in our DFT code (PAW, 480 eV, dipole correction) relaxed up to 6 Å on each side of the interface, and the same atoms of each slab alone, for up to three pairs of endings. The values are those of the pair with the highest work of separation less the cost of its two cuts, which is the potential's less what the bare slabs gain in DFT. Band edges are those of the unstrained bulk crystals in HSE06, plus any spin–orbit shift from r²SCAN in VASP, lined up by the atoms' potentials in each slab's middle, and followed to the interface along any field there.", "check_against_measurements": {"summary": "The valence offsets were compared with published measurements on 103 pairs, whatever face was measured, and the conduction offsets on 40, many of them derived from measured gaps. They were 0.91 and 0.93 eV off (root mean square). Half of the valence offsets were within 0.38 eV, but 19 missed by over 1 eV, and the worst by 3.9 eV. Sorted afterwards, those with a face that is said to be made neutral by a partly filled plane, or with a warning of a field, did no better than predicting no change, and those with a gap of over 6 eV were about 1.2 eV off. The work and the dipole are unchecked. About a fifth of the library was added after this comparison: most of its magnets, ordered alloys and semimetals, every crystal of over 24 atoms, and those with Pr, Nd or a noble gas.", "properties": {"valence offset": {"bar": "missed, with a mean error in a change of 0.92 eV, against a bar of 0.35 and 1.76 for predicting no change", "least_change_taken_as_resolved": "0.95 eV"}, "conduction offset": {"bar": "missed, with a mean error in a change of 0.70 eV, against a bar of 0.35 and 1.42 for predicting no change", "least_change_taken_as_resolved": "0.95 eV"}}}, "known_limit": "Our DFT code often warns that a k-mesh, which is shifted off Γ, lacks the crystal's symmetry. For 107 bulk crystals with that warning, the HSE06 gaps were within 0.1 eV of VASP's. Its effect on the slabs is untested.", "warnings": ["Spin–orbit coupling may close or invert Ge₂As₂Te₅'s gap, which these edges don't allow for, so they may be out by a few tenths of an eV.", "Nothing tests how far the two crystals would react in time, or whether this interface could be grown. Other faces, endings or oxygen contents can give very different values."], "substrate": {"formula": "HfO2", "space_group": "Fm-3m", "lattice_lengths_A": [5.038, 5.038, 5.038], "face": "(111)", "cells_in_the_ending": 1, "outer_planes_before_relaxing": "O, Hf at 0.7 Å, O at 1.5 Å, O at 2.9 Å", "on_the_relaxed_bare_face": "each element's outermost atom lies at a depth of 0.0 Å for O and 0.8 Å for Hf", "hse06_gap_eV": 5.43, "r2scan_rvv10_gap_without_spin_orbit_coupling_eV": 4.29, "spin_orbit_coupling_included": true, "bare_ionisation_energy_eV": 7.86, "bare_electron_affinity_eV": 2.43}, "film": {"formula": "Ge2As2Te5", "space_group": "P-3m1", "lattice_lengths_A": [4.111, 4.111, 16.885], "face": "(0001)", "cells_in_the_ending": 1, "outer_planes_before_relaxing": "Te, As at 1.5 Å", "on_the_relaxed_bare_face": "each element's outermost atom lies at a depth of 0.0 Å for Te, 1.5 Å for As and 5.1 Å for Ge", "note": "The lattice lengths are the unstrained crystal's, and the bare levels the strained film's.", "hse06_gap_eV": 0.45, "r2scan_rvv10_gap_without_spin_orbit_coupling_eV": 0.33, "spin_orbit_coupling_included": true, "bare_ionisation_energy_eV": 4.74, "bare_electron_affinity_eV": 4.28}, "fit": "3 cells of Ge₂As₂Te₅(0001) on 4 of HfO₂(111), with [01-10] along [10-1], in 44.0 Å² and 138 atoms; the film is strained by +0.1% and +0.1% in the plane and +0.2% along its normal", "values": {"valence_offset_eV": 3.06, "conduction_offset_eV": -1.92, "work_of_separation_J_per_m2": 0.32, "shortest_distance_across_A": 3.27, "interface_dipole_eV": -0.07, "alignment": "straddling (type I), with the lower conduction edge in Ge₂As₂Te₅ and the higher valence edge in Ge₂As₂Te₅"}, "standard_errors": {}, "definitions": {"valence_offset_eV": "The film's valence edge less the substrate's.", "conduction_offset_eV": "The film's conduction edge less the substrate's.", "work_of_separation_J_per_m2": "The energy to part the interface into two relaxed slabs, with the film still strained.", "shortest_distance_across_A": "The shortest distance between an atom of the substrate and one of the film.", "interface_dipole_eV": "How far joining raises the film's levels against the substrate's, from where a common vacuum level puts them."}, "search": ["the learned potential PET-MAD, with D3's dispersion, relaxed 32 placings, and has a work of separation of 0.34 J/m² for this one", "HfO₂ ends, before relaxing and in one cell of its face, in O, Hf at 0.7 Å, O at 1.5 Å, O at 2.9 Å", "Ge₂As₂Te₅ ends, before relaxing and in one cell of its face, in Te, As at 1.5 Å"], "other_endings": [], "bonding": "shortest distance across 3.27 Å (Te–O, the film's atom first); contacts within 1.17 times their covalent radii and 0.7 Å of both atoms' shortest: none", "structure": {"cell_A": [[7.125, 0.0, 0.0], [-3.562, 6.17, 0.0], [0.0, 0.0, 67.2]], "symbols": "O Hf O O Hf O O Hf O O Hf O O Hf O O Hf O O Hf O O Hf O O Hf O O Hf O O Hf O O Hf O O Hf O O Hf O O Hf O O Hf O O Hf O O Hf O O Hf O O Hf O O Hf O O Hf O O Hf O O Hf O O Hf O O Hf O O Hf O O Hf O Te As Te Ge Te Ge Te As Te Te As Te Ge Te Ge Te As Te Te As Te Ge Te Ge Te As Te Te As Te Ge Te Ge Te As Te Te As Te Ge Te Ge Te As Te Te As Te Ge Te Ge Te As Te", "substrate_atoms": 84, "positions_from_the_learned_potential_A": [[0.0, 2.06, 7.28], [3.56, 6.16, 8.08], [1.78, 1.03, 8.81], [3.56, 6.17, 10.21], [1.78, 1.03, 10.95], [-0.0, 2.06, 11.68], [1.78, 1.03, 13.15], [0.0, 2.06, 13.88], [-0.0, 0.0, 14.6], [0.0, 2.06, 16.06], [-0.0, 0.0, 16.79], [1.78, 1.03, 17.51], [-0.0, 0.0, 18.97], [1.78, 1.03, 19.69], [0.0, 2.06, 20.42], [1.81, 1.03, 21.89], [-0.0, 2.06, 22.61], [0.02, 0.03, 23.34], [-0.02, 2.03, 24.82], [-3.55, 6.16, 25.47], [1.82, 1.01, 26.28], [-1.78, 5.14, 7.28], [5.34, 3.08, 8.08], [0.0, 4.11, 8.81], [5.34, 3.08, 10.21], [-0.01, 4.11, 10.95], [-1.78, 5.14, 11.68], [-0.0, 4.11, 13.15], [-1.78, 5.14, 13.88], [-1.78, 3.09, 14.6], [-1.78, 5.14, 16.06], [-1.78, 3.09, 16.79], [-0.0, 4.11, 17.51], [-1.78, 3.09, 18.97], [-0.0, 4.11, 19.69], [-1.78, 5.14, 20.42], [0.01, 4.13, 21.88], [-1.78, 5.14, 22.6], [-1.75, 3.09, 23.35], [-1.83, 5.12, 24.79], [5.32, 3.07, 25.48], [0.05, 4.15, 26.27], [3.56, 2.06, 7.28], [-0.0, 6.16, 8.08], [5.34, 1.03, 8.81], [0.0, 6.17, 10.21], [5.34, 1.03, 10.95], [3.56, 2.06, 11.68], [5.34, 1.03, 13.15], [3.56, 2.06, 13.88], [3.56, 0.0, 14.6], [3.56, 2.06, 16.06], [3.56, 0.0, 16.79], [5.34, 1.03, 17.51], [3.56, 0.0, 18.97], [5.34, 1.03, 19.69], [3.56, 2.06, 20.42], [5.32, 1.02, 21.9], [3.56, 2.05, 22.6], [-0.01, 6.15, 23.39], [3.57, 2.09, 24.73], [3.57, 0.01, 25.5], [5.27, 1.03, 26.32], [1.78, 5.14, 7.28], [1.78, 3.08, 8.08], [3.56, 4.11, 8.81], [1.78, 3.08, 10.21], [3.56, 4.11, 10.95], [1.78, 5.14, 11.68], [3.56, 4.11, 13.15], [1.78, 5.14, 13.88], [1.78, 3.09, 14.6], [1.78, 5.14, 16.06], [1.78, 3.09, 16.79], [3.56, 4.11, 17.51], [1.78, 3.09, 18.97], [3.56, 4.11, 19.69], [1.78, 5.14, 20.42], [3.55, 4.1, 21.92], [1.77, 5.14, 22.6], [1.74, 3.08, 23.38], [1.84, 5.15, 24.76], [1.79, 3.1, 25.49], [3.54, 4.07, 26.34], [4.86, 1.9, 59.92], [0.1, 1.9, 58.36], [2.48, 6.02, 56.53], [4.85, 1.9, 54.84], [0.11, 1.9, 53.06], [2.48, 6.02, 51.28], [4.86, 1.9, 49.58], [0.11, 1.91, 47.71], [2.48, 6.01, 46.17], [4.85, 1.9, 43.02], [0.1, 1.9, 41.48], [2.48, 6.02, 39.61], [4.85, 1.9, 37.91], [0.11, 1.9, 36.13], [2.48, 6.02, 34.36], [4.87, 1.87, 32.67], [0.1, 1.9, 30.8], [2.52, 5.99, 29.26], [1.29, 3.96, 59.92], [3.66, 3.96, 58.36], [2.48, 1.9, 56.53], [1.29, 3.96, 54.84], [3.67, 3.96, 53.06], [2.48, 1.9, 51.28], [1.3, 3.96, 49.58], [3.67, 3.96, 47.71], [2.48, 1.9, 46.17], [1.29, 3.96, 43.02], [3.66, 3.96, 41.48], [2.48, 1.9, 39.61], [1.29, 3.96, 37.91], [3.67, 3.96, 36.13], [2.48, 1.9, 34.36], [1.27, 3.98, 32.67], [3.67, 3.96, 30.78], [2.5, 1.96, 29.27], [-2.27, 6.02, 59.92], [0.1, 6.02, 58.36], [-1.08, 3.96, 56.53], [-2.27, 6.01, 54.84], [0.11, 6.02, 53.06], [-1.08, 3.96, 51.28], [-2.27, 6.01, 49.58], [0.11, 6.02, 47.71], [-1.08, 3.96, 46.17], [-2.27, 6.02, 43.02], [0.1, 6.01, 41.48], [-1.08, 3.96, 39.61], [-2.27, 6.01, 37.91], [0.11, 6.02, 36.13], [-1.08, 3.96, 34.36], [-2.24, 6.04, 32.67], [0.1, 6.04, 30.85], [-1.14, 3.95, 29.27]], "relaxed_positions_A": [[0.0, 2.06, 7.28], [3.56, 6.16, 8.08], [1.78, 1.03, 8.81], [3.56, 6.17, 10.21], [1.78, 1.03, 10.95], [-0.0, 2.06, 11.68], [1.78, 1.03, 13.15], [0.0, 2.06, 13.88], [0.0, 0.0, 14.6], [0.0, 2.06, 16.06], [0.0, 0.0, 16.79], [1.78, 1.03, 17.51], [0.0, 0.0, 18.97], [1.78, 1.03, 19.69], [0.0, 2.06, 20.42], [1.81, 1.03, 21.88], [-0.0, 2.06, 22.63], [0.02, 0.02, 23.33], [-0.03, 2.03, 24.81], [-3.55, 6.16, 25.49], [1.81, 1.01, 26.25], [-1.78, 5.14, 7.28], [5.34, 3.08, 8.08], [0.0, 4.11, 8.81], [5.34, 3.08, 10.21], [-0.01, 4.11, 10.95], [-1.78, 5.14, 11.68], [0.0, 4.11, 13.15], [-1.78, 5.14, 13.88], [-1.78, 3.09, 14.6], [-1.78, 5.14, 16.06], [-1.78, 3.09, 16.79], [0.0, 4.11, 17.51], [-1.78, 3.09, 18.97], [0.0, 4.11, 19.69], [-1.78, 5.14, 20.42], [0.01, 4.13, 21.87], [-1.78, 5.14, 22.62], [-1.75, 3.09, 23.35], [-1.83, 5.11, 24.77], [5.32, 3.07, 25.5], [0.04, 4.15, 26.24], [3.56, 2.06, 7.28], [-0.0, 6.16, 8.08], [5.34, 1.03, 8.81], [0.0, 6.17, 10.21], [5.34, 1.03, 10.95], [3.56, 2.06, 11.68], [5.34, 1.03, 13.15], [3.56, 2.06, 13.88], [3.56, 0.0, 14.6], [3.56, 2.06, 16.06], [3.56, 0.0, 16.79], [5.34, 1.03, 17.51], [3.56, 0.0, 18.97], [5.34, 1.03, 19.69], [3.56, 2.06, 20.42], [5.32, 1.02, 21.9], [3.56, 2.05, 22.61], [-0.02, 6.15, 23.39], [3.57, 2.09, 24.73], [3.57, 0.0, 25.51], [5.28, 1.03, 26.29], [1.78, 5.14, 7.28], [1.78, 3.08, 8.08], [3.56, 4.11, 8.81], [1.78, 3.08, 10.21], [3.56, 4.11, 10.95], [1.78, 5.14, 11.68], [3.56, 4.11, 13.15], [1.78, 5.14, 13.88], [1.78, 3.09, 14.6], [1.78, 5.14, 16.06], [1.78, 3.09, 16.79], [3.56, 4.11, 17.51], [1.78, 3.09, 18.97], [3.56, 4.11, 19.69], [1.78, 5.14, 20.42], [3.55, 4.1, 21.91], [1.78, 5.14, 22.62], [1.74, 3.08, 23.37], [1.84, 5.15, 24.75], [1.79, 3.1, 25.5], [3.54, 4.08, 26.32], [4.85, 1.91, 59.97], [0.09, 1.91, 58.4], [2.48, 6.03, 56.58], [4.85, 1.91, 54.88], [0.1, 1.91, 53.1], [2.48, 6.03, 51.33], [4.85, 1.91, 49.62], [0.1, 1.92, 47.75], [2.48, 6.03, 46.22], [4.85, 1.92, 43.06], [0.09, 1.91, 41.53], [2.48, 6.03, 39.66], [4.85, 1.91, 37.96], [0.1, 1.91, 36.18], [2.48, 6.03, 34.4], [4.86, 1.88, 32.69], [0.09, 1.92, 30.8], [2.54, 6.01, 29.29], [1.29, 3.97, 59.97], [3.66, 3.97, 58.4], [2.48, 1.92, 56.58], [1.28, 3.97, 54.88], [3.67, 3.97, 53.1], [2.48, 1.92, 51.33], [1.29, 3.97, 49.62], [3.67, 3.98, 47.75], [2.48, 1.91, 46.22], [1.29, 3.97, 43.06], [3.65, 3.97, 41.53], [2.48, 1.92, 39.66], [1.28, 3.97, 37.96], [3.67, 3.97, 36.18], [2.48, 1.92, 34.4], [1.26, 3.99, 32.7], [3.66, 3.98, 30.78], [2.49, 1.98, 29.31], [-2.27, 6.03, 59.97], [0.09, 6.03, 58.4], [-1.08, 3.97, 56.58], [-2.28, 6.03, 54.88], [0.1, 6.03, 53.1], [-1.09, 3.97, 51.33], [-2.27, 6.03, 49.62], [0.1, 6.03, 47.75], [-1.08, 3.97, 46.22], [-2.28, 6.03, 43.06], [0.09, 6.03, 41.53], [-1.09, 3.97, 39.66], [-2.28, 6.03, 37.96], [0.1, 6.03, 36.18], [-1.09, 3.97, 34.4], [-2.24, 6.05, 32.69], [0.09, 6.04, 30.91], [-1.14, 3.94, 29.29]], "largest_force_eV_per_A": 0.019}, "run_times": ["structure search with the learned potential PET-MAD and D3 (138 atoms): 288 s on 16 vCPUs (AMD EPYC).", "r²SCAN+rVV10 potentials and edges of a bulk crystal in our DFT code, 2 runs (3 to 9 atoms): 7 to 10 s each on 16 vCPUs (Intel Xeon).", "HSE06 band edges of a bulk crystal in our DFT code, 2 runs (3 to 9 atoms): 8 to 16 s each on 16 vCPUs (Intel Xeon).", "r²SCAN+rVV10 relaxation of a slab in our DFT code, 3 runs (54 to 138 atoms): 164 to 1,670 s each on 16 vCPUs (Intel Xeon).", "r²SCAN+rVV10 single point of a slab in our DFT code, 3 runs (54 to 138 atoms): 73 to 385 s each on 16 vCPUs (AMD EPYC, Intel Xeon)."]}